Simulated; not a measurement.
{"formula": "Na3TlAt4", "space_group": "Cmmm", "property": "Bader charges", "method": {"name": "r²SCAN+rVV10, with Bader's analysis of the density", "program": "our DFT code", "known_error": "In our tests on over 100 crystals, our DFT code's and VASP's mean charges of an element differed by 0.01 e in the median, and by about 0.3 e at most, in perchlorates, where our DFT code's match a calculation with all the electrons."}, "notes": ["Sites are numbered by element in the order of the structure's list, and are given only where an element's atoms differ by 0.05 e or more.", "A Bader charge is not an oxidation state: in a salt it's usually smaller, and in an alloy it also counts how the atoms share the space.", "Our own script averages the atoms' charges, and gives any maximum of the density on a bond between two like atoms of a non-metal or metalloid to those atoms.", "The values leave out spin–orbit coupling.", "The remaining notes are on the crystal's structure and ground state.", "Nearly all the compounds of At from which the hull is built are copies of like elements' compounds, so a missing competing phase is likelier than usual.", "Spin–orbit coupling, left out unless a result names it, is strong in At. In our r²SCAN tests it raised four astatides' formation energies by 0.2 eV per At atom, lowered KAtF₄'s by as much, and narrowed the astatides' gaps by up to 0.9 eV.", "The gap in r²SCAN+rVV10 is typically 20 to 30% too narrow, by our tests.", "With spin–orbit coupling a gap in r²SCAN+rVV10 is usually too narrow, so it needn't be nearer the real one than the gap without."], "structure": {"cell": {"a": 9.578, "b": 13.475, "c": 4.729}, "sites": [["Na", "2a", 0, 0, 0], ["Na", "4f", 0.25, 0.25, 0.5], ["Tl", "2b", 0.5, 0, 0], ["At", "4h", 0.2338, 0, 0.5], ["At", "4i", 0, 0.2423, 0]], "relaxed_in": "r²SCAN+rVV10", "starting_structure": "a guess, made by putting other elements into another crystal's structure, with its cell estimated from like compounds, by learned potentials and a fit to DFT's volumes"}, "values": {"mean_charges_e": {"Na": 0.86, "Tl": 0.51, "At": -0.77}, "charges_of_unlike_sites_e": {"At1": -0.74, "At2": -0.8}, "mean_basin_volumes_Å3": {"Na": 10.9, "Tl": 32.7, "At": 60.0}}, "ground_state": {"method": "r²SCAN+rVV10", "program": "our DFT code", "energy_above_hull_meV_per_atom": 16, "magnetic_order": "none"}, "run_times": {"this_property": ["Our DFT code, r²SCAN+rVV10 single point with Bader charges (8 atoms, 120 k-points): 16 s on 4 vCPUs (AMD EPYC)."]}}